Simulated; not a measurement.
{"series": "Selective deposition: Ru(C₆H₆)(chd) [(benzene)(1,3-cyclohexadiene)ruthenium] on a layer of SiMe₃(NMe₂) [(dimethylamino)trimethylsilane] on each surface", "what_changes": "the surface", "about": "These values are gathered from the members' own records, and the series may have further members that aren't given here. A pair of members is compared in the methods that have both. The methods disagree on it if two put it in opposite orders, each by more than any stated margin, and it's otherwise too close to tell if one is within that margin. Signs are counted likewise. A percentage is null where the mean size is within the margin. Agreement between methods doesn't show that they're right.", "quantities": [{"quantity": "the whole precursor's adsorption energy on the full layer, in eV", "methods_and_checks": ["Plane-wave PAW DFT on slabs in the DFT code. Learned potentials proposed the structures, r²SCAN+rVV10 converged them, and any other method is a single point on those. Energies have no zero-point terms. Each member has the fastest of its searched reactions, by transition-state theory at 250 °C and 10 Pa, so the sort can change along the series. A product can fall back until its by-product leaves, or until a further step uses it up, which is assumed to take a second. An H atom that splits off an arriving molecule on a metal is assumed not to return. The layer is one packing in a small periodic cell, on an ideal slab, and a missing molecule repeats in every cell. A real layer has a range of gaps, and boundaries and dirt, and can spread aside to make room. A co-reactant can also change it, as by hydrolysing a silane's remaining ligands. So these numbers don't say whether a real film grows. No barrier in a layer has been checked against a measurement. Forty cases on layers were searched again, from another seed and with twice the effort. In r²SCAN+rVV10, 76 bound states moved by 0.06 eV on average (5% of the binding), and three were lower by 0.2 to 0.9 eV. 126 reactions' tops moved by 0.15 eV (13% of their mean distance from the gas's level): 12 were lower by 0.2 to 1.3 eV, and 14 higher by 0.2 to 1.0. So the fastest rate at 250 °C moved over a hundredfold on 17 of 75 faces. Both searches share their potentials and their rules for sites, and can miss the same path. These are calculated steps on ideal slabs, and no forecast of whether or where a film grows, even where the methods agree. A rule that we built on such steps called 22 of 50 published cases of selective deposition rightly (44%), where always saying “no selectivity” gets 25."], "members": [{"member": "amorphous SiO₂ with 4.1 OH per nm²", "r²SCAN+rVV10": -0.64, "rev-vdW-DF2": -0.55, "optB88-vdW": -0.85, "HSE06-D3(BJ)": -0.68, "ωB97M-V": -0.77}, {"member": "bare Ru(0001)", "r²SCAN+rVV10": -0.64, "rev-vdW-DF2": -0.54, "optB88-vdW": -0.78}, {"member": "methylated amorphous SiO₂ (a model of SiOCH), with 2.8 Si–CH₃ and 1.4 OH per nm²", "r²SCAN+rVV10": -0.63, "rev-vdW-DF2": -0.57, "optB88-vdW": -0.83, "HSE06-D3(BJ)": -0.74, "ωB97M-V": -0.72}], "agreement": {"margin": 0.1, "all methods": {"on_each_member's_sign": {"agree": 3, "disagree": 0}, "on_each_pair's_order": {"agree": 0, "disagree": 0, "too_close_to_tell": 3}}, "rev-vdW-DF2 against r²SCAN+rVV10": {"on_each_member's_sign": {"agree": 3, "disagree": 0}, "on_each_pair's_order": {"agree": 0, "disagree": 0, "too_close_to_tell": 3}, "mean_difference": 0.0833, "mean_absolute_difference_as_percent_of_the_mean_size": 13.1, "mean_absolute_difference_in_changes_between_members_as_percent_of_their_mean_size": null}, "optB88-vdW against r²SCAN+rVV10": {"on_each_member's_sign": {"agree": 3, "disagree": 0}, "on_each_pair's_order": {"agree": 0, "disagree": 0, "too_close_to_tell": 3}, "mean_difference": -0.183, "mean_absolute_difference_as_percent_of_the_mean_size": 28.8, "mean_absolute_difference_in_changes_between_members_as_percent_of_their_mean_size": null}, "HSE06-D3(BJ) against r²SCAN+rVV10": {"on_each_member's_sign": {"agree": 2, "disagree": 0}, "on_each_pair's_order": {"agree": 0, "disagree": 0, "too_close_to_tell": 1}, "mean_difference": -0.075, "mean_absolute_difference_as_percent_of_the_mean_size": 11.8, "mean_absolute_difference_in_changes_between_members_as_percent_of_their_mean_size": null}, "ωB97M-V against r²SCAN+rVV10": {"on_each_member's_sign": {"agree": 2, "disagree": 0}, "on_each_pair's_order": {"agree": 0, "disagree": 0, "too_close_to_tell": 1}, "mean_difference": -0.11, "mean_absolute_difference_as_percent_of_the_mean_size": 17.3, "mean_absolute_difference_in_changes_between_members_as_percent_of_their_mean_size": null}}}, {"quantity": "the energy of the fastest reaction's top on the full layer, from the reactants, in eV", "methods_and_checks": ["Plane-wave PAW DFT on slabs in the DFT code. Learned potentials proposed the structures, r²SCAN+rVV10 converged them, and any other method is a single point on those. Energies have no zero-point terms. Each member has the fastest of its searched reactions, by transition-state theory at 250 °C and 10 Pa, so the sort can change along the series. A product can fall back until its by-product leaves, or until a further step uses it up, which is assumed to take a second. An H atom that splits off an arriving molecule on a metal is assumed not to return. The layer is one packing in a small periodic cell, on an ideal slab, and a missing molecule repeats in every cell. A real layer has a range of gaps, and boundaries and dirt, and can spread aside to make room. A co-reactant can also change it, as by hydrolysing a silane's remaining ligands. So these numbers don't say whether a real film grows. No barrier in a layer has been checked against a measurement. Forty cases on layers were searched again, from another seed and with twice the effort. In r²SCAN+rVV10, 76 bound states moved by 0.06 eV on average (5% of the binding), and three were lower by 0.2 to 0.9 eV. 126 reactions' tops moved by 0.15 eV (13% of their mean distance from the gas's level): 12 were lower by 0.2 to 1.3 eV, and 14 higher by 0.2 to 1.0. So the fastest rate at 250 °C moved over a hundredfold on 17 of 75 faces. Both searches share their potentials and their rules for sites, and can miss the same path. These are calculated steps on ideal slabs, and no forecast of whether or where a film grows, even where the methods agree. A rule that we built on such steps called 22 of 50 published cases of selective deposition rightly (44%), where always saying “no selectivity” gets 25."], "members": [{"member": "amorphous SiO₂ with 4.1 OH per nm²", "note": "O–H* + Ru(C₆H₆)(chd) → O–Ru(C₆H₆)(chd·H)*.", "rev-vdW-DF2": 3.06, "optB88-vdW": 2.61, "HSE06-D3(BJ)": 3.09, "ωB97M-V": 2.9}, {"member": "methylated amorphous SiO₂ (a model of SiOCH), with 2.8 Si–CH₃ and 1.4 OH per nm²", "note": "O–H* + Ru(C₆H₆)(chd) → O–Ru(C₆H₆)(chd·H)*.", "r²SCAN+rVV10": 1.02, "rev-vdW-DF2": 1.11, "optB88-vdW": 0.73, "HSE06-D3(BJ)": 1.11, "ωB97M-V": 1.17}]}, {"quantity": "the whole precursor's adsorption energy on the layer with one molecule missing, in eV", "methods_and_checks": ["Plane-wave PAW DFT on slabs in the DFT code. Learned potentials proposed the structures, r²SCAN+rVV10 converged them, and any other method is a single point on those. Energies have no zero-point terms. Each member has the fastest of its searched reactions, by transition-state theory at 250 °C and 10 Pa, so the sort can change along the series. A product can fall back until its by-product leaves, or until a further step uses it up, which is assumed to take a second. An H atom that splits off an arriving molecule on a metal is assumed not to return. The layer is one packing in a small periodic cell, on an ideal slab, and a missing molecule repeats in every cell. A real layer has a range of gaps, and boundaries and dirt, and can spread aside to make room. A co-reactant can also change it, as by hydrolysing a silane's remaining ligands. So these numbers don't say whether a real film grows. No barrier in a layer has been checked against a measurement. Forty cases on layers were searched again, from another seed and with twice the effort. In r²SCAN+rVV10, 76 bound states moved by 0.06 eV on average (5% of the binding), and three were lower by 0.2 to 0.9 eV. 126 reactions' tops moved by 0.15 eV (13% of their mean distance from the gas's level): 12 were lower by 0.2 to 1.3 eV, and 14 higher by 0.2 to 1.0. So the fastest rate at 250 °C moved over a hundredfold on 17 of 75 faces. Both searches share their potentials and their rules for sites, and can miss the same path. These are calculated steps on ideal slabs, and no forecast of whether or where a film grows, even where the methods agree. A rule that we built on such steps called 22 of 50 published cases of selective deposition rightly (44%), where always saying “no selectivity” gets 25."], "members": [{"member": "amorphous SiO₂ with 4.1 OH per nm²", "r²SCAN+rVV10": -0.71, "rev-vdW-DF2": -0.59, "optB88-vdW": -0.91, "HSE06-D3(BJ)": -0.74, "ωB97M-V": -0.82}, {"member": "bare Ru(0001)", "r²SCAN+rVV10": -1.98, "rev-vdW-DF2": -1.58, "optB88-vdW": -1.75}], "agreement": {"margin": 0.1, "all methods": {"on_each_member's_sign": {"agree": 2, "disagree": 0}, "on_each_pair's_order": {"agree": 1, "disagree": 0}}, "rev-vdW-DF2 against r²SCAN+rVV10": {"on_each_member's_sign": {"agree": 2, "disagree": 0}, "on_each_pair's_order": {"agree": 1, "disagree": 0}, "mean_difference": 0.26, "mean_absolute_difference_as_percent_of_the_mean_size": 19.3, "mean_absolute_difference_in_changes_between_members_as_percent_of_their_mean_size": 22.0}, "optB88-vdW against r²SCAN+rVV10": {"on_each_member's_sign": {"agree": 2, "disagree": 0}, "on_each_pair's_order": {"agree": 1, "disagree": 0}, "mean_difference": 0.015, "mean_absolute_difference_as_percent_of_the_mean_size": 16.0, "mean_absolute_difference_in_changes_between_members_as_percent_of_their_mean_size": 33.9}}}, {"quantity": "the energy of the fastest reaction's top on the layer with one molecule missing, from the reactants, in eV", "methods_and_checks": ["Plane-wave PAW DFT on slabs in the DFT code. Learned potentials proposed the structures, r²SCAN+rVV10 converged them, and any other method is a single point on those. Energies have no zero-point terms. Each member has the fastest of its searched reactions, by transition-state theory at 250 °C and 10 Pa, so the sort can change along the series. A product can fall back until its by-product leaves, or until a further step uses it up, which is assumed to take a second. An H atom that splits off an arriving molecule on a metal is assumed not to return. The layer is one packing in a small periodic cell, on an ideal slab, and a missing molecule repeats in every cell. A real layer has a range of gaps, and boundaries and dirt, and can spread aside to make room. A co-reactant can also change it, as by hydrolysing a silane's remaining ligands. So these numbers don't say whether a real film grows. No barrier in a layer has been checked against a measurement. Forty cases on layers were searched again, from another seed and with twice the effort. In r²SCAN+rVV10, 76 bound states moved by 0.06 eV on average (5% of the binding), and three were lower by 0.2 to 0.9 eV. 126 reactions' tops moved by 0.15 eV (13% of their mean distance from the gas's level): 12 were lower by 0.2 to 1.3 eV, and 14 higher by 0.2 to 1.0. So the fastest rate at 250 °C moved over a hundredfold on 17 of 75 faces. Both searches share their potentials and their rules for sites, and can miss the same path. These are calculated steps on ideal slabs, and no forecast of whether or where a film grows, even where the methods agree. A rule that we built on such steps called 22 of 50 published cases of selective deposition rightly (44%), where always saying “no selectivity” gets 25."], "members": [{"member": "amorphous SiO₂ with 4.1 OH per nm²", "note": "O–H* + Ru(C₆H₆)(chd) → O–Ru(C₆H₆)(chd·H)*.", "r²SCAN+rVV10": 0.72, "rev-vdW-DF2": 0.89, "optB88-vdW": 0.46, "HSE06-D3(BJ)": 0.81, "ωB97M-V": 0.55}, {"member": "bare Ru(0001)", "note": "Ru(C₆H₆)(chd) → C₁₂H₁₃Ru* + H*, by C–H scission.", "r²SCAN+rVV10": -1.93, "rev-vdW-DF2": -1.52, "optB88-vdW": -1.65}], "agreement": {"margin": 0.1, "all methods": {"on_each_member's_sign": {"agree": 2, "disagree": 0}, "on_each_pair's_order": {"agree": 1, "disagree": 0}}, "rev-vdW-DF2 against r²SCAN+rVV10": {"on_each_member's_sign": {"agree": 2, "disagree": 0}, "on_each_pair's_order": {"agree": 1, "disagree": 0}, "mean_difference": 0.29, "mean_absolute_difference_as_percent_of_the_mean_size": 21.9, "mean_absolute_difference_in_changes_between_members_as_percent_of_their_mean_size": 9.1}, "optB88-vdW against r²SCAN+rVV10": {"on_each_member's_sign": {"agree": 2, "disagree": 0}, "on_each_pair's_order": {"agree": 1, "disagree": 0}, "mean_difference": 0.01, "mean_absolute_difference_as_percent_of_the_mean_size": 20.4, "mean_absolute_difference_in_changes_between_members_as_percent_of_their_mean_size": 20.4}}}]}